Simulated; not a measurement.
{"formula": "V3SiS6", "space_group": "P6_3/mcm", "property": "magnetic ordering temperature, exchange couplings and magnons", "method": {"name": "r²SCAN linear response, with a classical Monte Carlo", "program": "The DFT code and UppASD 6.0.2", "known_error": "On insulators it came within a fifth of the measured ordering temperature for 10 of 16 in our first test, but within a quarter for only 3 of 11 in a second, where it gave 0.5 to 5 times the measured one."}, "notes": ["These values belong to the calculated collinear order, which may well not be the real one, and another order would have others.", "The spins are turned slightly, with all the electrons free to relax, and the energy is mapped on E = −Σ J e·e over pairs of unit vectors, so a positive J favours parallel spins.", "The response is on a k-mesh of 108 points, with 212 empty bands and a smearing of 0.05 eV.", "The model leaves out anisotropy, which can hold a collinear order against a small gain.", "The Curie–Weiss temperature is much rougher than an ordering temperature, and can have the wrong sign where couplings compete.", "A coupling's neighbours are the number of such pairs that an atom of its first site has, on average.", "An element's sites are numbered as they come in the structure.", "The remaining notes are on the crystal's structure and ground state.", "A non-collinear magnetic order, of which none was calculated, may be lower.", "r²SCAN can choose the wrong magnetic order, or give one to a crystal that really has none."], "caution": "Some of these results are doubtful; see the notes after them.", "values": {"neel_temperature_K": null, "mean_field_temperature_K": null, "curie_weiss_temperature_K": -1710, "model_keeps_the_order": false, "magnon_bandwidth_meV": null, "mean_spins_with_what_they_induce_μB": {"V1": 0.78, "V2": 1.29}, "chief_couplings": [{"pair": "V1–V2", "distance_Å": 3.26, "neighbours": 6, "spins": "half opposed", "J_meV": -26.1}, {"pair": "V1–V2", "distance_Å": 6.77, "neighbours": 6, "spins": "parallel", "J_meV": 3.1}, {"pair": "V1–V2", "distance_Å": 6.77, "neighbours": 6, "spins": "opposed", "J_meV": 2.3}, {"pair": "V2–V2", "distance_Å": 3.26, "neighbours": 3, "spins": "opposed", "J_meV": -116.8}, {"pair": "V2–V2", "distance_Å": 5.65, "neighbours": 3, "spins": "parallel", "J_meV": -13.5}, {"pair": "V2–V2", "distance_Å": 5.65, "neighbours": 3, "spins": "parallel", "J_meV": -8.3}, {"pair": "V1–V1", "distance_Å": 5.65, "neighbours": 6, "spins": "parallel", "J_meV": -3.2}, {"pair": "V1–V1", "distance_Å": 5.93, "neighbours": 2, "spins": "opposed", "J_meV": -20.1}]}, "structure": {"cell": {"a": 5.651, "c": 11.859}, "sites": [["Si", "2b", 0, 0, 0], ["V", "2a", 0, 0, 0.25], ["V", "4c", "1/3", "2/3", 0.25], ["S", "12k", 0.3248, 0, 0.1247]], "relaxed_in": "r²SCAN", "starting_structure": "a guess, made by putting other elements into a known structure and scaling its cell"}, "ground_state": {"method": "r²SCAN", "program": "dft", "energy_above_hull_meV_per_atom": 228, "magnetic_order": "antiferromagnetic"}, "notes_on_the_results": {"notes": ["With all its spins parallel, the crystal lies 54 meV per spin above this order in r²SCAN, which is far less than in the model. So its spins don't follow the model, and none of these values can be relied on.", "In this calculation it is an insulator, with a gap of 0.19 eV. That is judged on a k-mesh, between whose points so narrow a gap may close.", "All of one atom's couplings add up to: V1 +35.9, V2 +311 meV. In such a sum each counts as positive where it favours this order. The model fades them out between 7 and 14 Å, and each sum is of the faded ones, though the chief couplings are given whole. Pairs that the crystal's symmetry relates have different couplings in this order, which no Heisenberg model on a rigid lattice would give. The couplings are therefore averaged, and then add up to: V1 +18.9, V2 +303 meV. In the model, parallel spins lie 304 meV per spin above this order, with the structure held.", "Cooled in UppASD, the model ends in a spiral or canted state, 6.1 meV per spin below this order. That gain is 5.5% of the cooled state's energy. In that state the V1–V2 pairs at 3.26 Å that are parallel in this order have a mean cosine of −0.04, and the V1–V2 pairs at 3.26 Å that are opposed in this order have a mean cosine of −0.05. That is for the averaged couplings. With those that were calculated, a small turn lowers this order's energy.", "In a classical Monte Carlo (UppASD) the cooled state orders at 452 K, against 1170 K in mean field. Since that state isn't the collinear order that was calculated, neither of its temperatures is given as a value. Couplings from small turns may not hold so far from the calculated order, so they suggest only that turning some spins would lower it.", "With the same couplings, quantum spins that all had one S would have mean-field and Curie–Weiss temperatures (S + 1)/S times as large as these classical ones. But the model's moments differ in size, and if the real spins do too, no such factor holds.", "The remaining notes are on the crystal's structure and ground state.", "Calculated moments can open a gap as narrow as this crystal's in one that is really a metal, as r²SCAN's do in TaSe₂, though a real gap may also be wider."]}, "run_times": {"this_property": ["r²SCAN single point (20 atoms, 75 k-points, spin-polarised, light settings): 29 s on 4 vCPUs (Intel Xeon).", "r²SCAN single point with exchange couplings (20 atoms, 108 k-points, spin-polarised): 14 min on 16 vCPUs (Intel Xeon).", "UppASD, classical Heisenberg Monte Carlo temperature scan with the model's ground state (6 spins and 624 couplings per cell, supercells of some thousands of spins): 34 s on 16 vCPUs (AMD EPYC).", "Together these used 4.0 vCPU-hours."]}}